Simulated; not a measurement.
{"title": "On β-PbF₂(111), one Pb atom takes 2 CO", "sort": "ligand addition", "series": [{"series": "On fluorides and fluorinated surfaces, a metal atom takes 2 CO", "what_changes": "the surface", "here": "β-PbF₂(111)"}, {"series": "On the (111) face of a fluorite difluoride, a metal atom takes 2 CO", "what_changes": "the compound", "here": "PbF₂"}, {"series": "On β-PbF₂(111), one Pb atom takes 2 of a neutral base", "what_changes": "the ligand", "here": "CO"}, {"series": "On β-PbF₂(111), one Pb atom takes one CO after another", "what_changes": "their number", "here": 2}], "method": "The structures were to be converged with r²SCAN+rVV10 on a slab, in the DFT code, after any search for them with a learned potential.", "no_result": "In 144 relaxations, from the site as it was prepared, the potential found no minimum for the Pb atom with 2 CO on it, or for a state on the way to it. Most often a ligand was no longer bonded to the reacting atom.", "run_times": ["r²SCAN+rVV10 relaxation, with the learned potential PET-MAD choosing the steps, 14 runs (78 to 83 atoms): 27 to 446 s each on 16 vCPUs (AMD EPYC, Intel Xeon).", "r²SCAN+rVV10 single point, with a search for lower electronic states, 14 runs (78 to 83 atoms): 44 to 216 s each on 16 vCPUs (AMD EPYC, Intel Xeon).", "search for low forms with the learned potential PET-MAD and D3(BJ), 6 runs (78 to 83 atoms): 873 to 4,477 s each on 16 vCPUs (AMD EPYC, Intel Xeon).", "search for low forms with the learned potential PET-MAD and D3(BJ) (81 atoms): 1,565 s on 32 vCPUs (AMD EPYC).", "rev-vdW-DF2 single point, with a search for lower electronic states, 4 runs (78 to 83 atoms): 28 to 145 s each on 16 vCPUs (AMD EPYC, Intel Xeon).", "RPBE single point, with a search for lower electronic states, 4 runs (78 to 83 atoms): 20 to 96 s each on 16 vCPUs (AMD EPYC, AMD EPYC 9755, Intel Xeon).", "HSE06-D3(BJ) single point, with a search for lower electronic states (81 atoms): 15 s on one H200.", "ωB97M-V single point, with a search for lower electronic states (81 atoms): 24 s on one H200.", "HSE06-D3(BJ) single point, with a search for lower electronic states (83 atoms): 17 s on one H100.", "ωB97M-V single point, with a search for lower electronic states (83 atoms): 34 s on one H100.", "search for a molecule's low forms with the learned potential OrbMol-v2, 3 runs (3 to 7 atoms): 7 to 36 s each on 8 vCPUs (AMD EPYC).", "r²SCAN+rVV10 relaxation of a molecule in the DFT code, with the learned potential OrbMol-v2 choosing the steps, 2 runs (2 to 3 atoms): 11 to 17 s each on 16 vCPUs (AMD EPYC).", "r²SCAN+rVV10 single point of a molecule in the DFT code, with a search for lower electronic states, 2 runs (2 to 3 atoms): 36 to 44 s each on 8 vCPUs (AMD EPYC).", "rev-vdW-DF2 single point of a molecule in the DFT code, with a search for lower electronic states, 2 runs (2 to 3 atoms): 18 to 24 s each on 8 vCPUs (AMD EPYC).", "RPBE single point of a molecule in the DFT code, with a search for lower electronic states, 2 runs (2 to 3 atoms): 11 to 12 s each on 8 vCPUs (AMD EPYC).", "HSE06-D3(BJ) single point of a molecule in the DFT code, with a search for lower electronic states, 2 runs (2 to 3 atoms): 18 to 27 s each on 8 vCPUs (AMD EPYC).", "ωB97M-V single point of a molecule in the DFT code, with a search for lower electronic states, 2 runs (2 to 3 atoms): 59 to 92 s each on 8 vCPUs (AMD EPYC).", "HSE06-D3(BJ) single point, with a search for lower electronic states, 2 runs (78 atoms): 215 to 240 s each on 16 vCPUs (AMD EPYC, Intel Xeon).", "ωB97M-V single point, with a search for lower electronic states, 2 runs (78 atoms): 527 to 696 s each on 16 vCPUs (AMD EPYC)."]}